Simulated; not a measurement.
{"material": "amorphous Sr₅₀Si₃₈Ta₁₂ oxide", "family": "silicate, aluminate and oxynitride glasses", "design": {"Al": 0, "Mg": 0, "Sr": 50, "La": 0, "Y": 0, "Sc": 0, "Ta": 12, "Ti": 0, "nitrogen": 0}, "nominal_atomic_percent": {"Sr": 19.53, "Si": 14.84, "Ta": 4.69, "O": 60.94}, "method": "One small cell of this glass, which a learned potential quenched from the melt. r²SCAN in the DFT code relaxed the atoms without spin, in a cell whose volume the potential had set, and HSE06 was run on the result. A gap lies between a cell's highest filled and lowest empty levels at Γ, so tail and defect states count. The formation energy is from the elements' crystals and O₂ and N₂ molecules, with no correction. The quench is many orders of magnitude faster than any real melt's, and the glass has no hydrogen or pores, so a deposited film may be denser or lighter. This composition may crystallise or unmix when it is really melted.", "check_against_measurements": "None of these values has been checked against measurements.", "atoms_in_the_cell": {"O": 50, "Si": 12, "Sr": 16, "Ta": 4}, "shows_crystalline_order": false, "formation_energy_ev_per_atom": -3.161, "r2scan_gap_ev": 4.216, "hse06_gap_ev": 5.401, "relaxation": {"converged": true, "steps": 7, "energy_change_ev": -0.166, "largest_force_left_ev_per_angstrom": 0.043}, "structure_from_the_learned_potential": {"cubic_cell_side_angstrom": 10.791, "positions_angstrom": {"O": [[9.505, 5.626, 6.169], [3.336, 7.031, 8.6], [8.611, 1.613, 1.152], [4.96, 5.362, 9.903], [5.965, 0.335, 8.384], [2.218, 9.691, 9.992], [9.875, 8.057, 6.385], [3.537, 1.982, 9.334], [5.39, 8.778, 10.346], [0.992, 1.007, 0.334], [7.386, 8.091, 5.292], [6.086, 0.812, 0.687], [1.657, 9.414, 6.89], [7.176, 0.652, 3.2], [5.04, 9.159, 6.099], [4.363, 3.942, 4.569], [2.492, 3.416, 7.366], [6.741, 3.039, 1.947], [10.29, 6.971, 10.389], [1.447, 6.068, 6.194], [4.343, 9.19, 2.067], [0.725, 0.58, 8.539], [1.009, 8.017, 4.065], [3.647, 3.529, 1.757], [7.854, 5.277, 8.104], [2.891, 0.835, 6.979], [1.462, 3.099, 3.861], [6.08, 6.69, 6.802], [0.303, 0.873, 6.01], [3.566, 7.067, 0.6], [2.174, 5.295, 10.159], [9.738, 9.767, 3.539], [8.044, 4.136, 10.349], [0.156, 8.318, 1.655], [10.363, 9.663, 10.146], [8.283, 5.364, 1.972], [7.422, 5.154, 4.462], [8.041, 8.035, 8.302], [7.369, 1.34, 6.317], [1.481, 10.295, 2.873], [10.568, 3.742, 0.967], [9.839, 3.426, 8.388], [10.119, 5.935, 3.688], [3.853, 1.157, 3.513], [4.82, 7.114, 4.529], [7.17, 2.708, 8.542], [6.047, 7.272, 1.557], [5.015, 2.46, 7.115], [9.134, 3.448, 3.363], [8.438, 8.577, 0.72]], "Si": [[5.754, 7.817, 5.626], [1.342, 0.185, 7.033], [0.926, 10.633, 10.014], [0.365, 9.168, 3.06], [3.481, 2.186, 7.727], [4.814, 8.138, 0.94], [9.969, 8.36, 0.322], [3.544, 6.154, 9.965], [8.727, 5.05, 3.551], [8.346, 3.852, 8.726], [7.064, 1.4, 1.8], [6.403, 1.61, 7.556]], "Sr": [[5.479, 5.461, 2.878], [7.429, 10.129, 9.91], [4.096, 9.451, 8.314], [0.981, 7.604, 8.47], [0.004, 1.436, 2.636], [0.981, 5.91, 1.377], [1.187, 3.108, 9.723], [3.337, 9.506, 4.336], [0.256, 3.442, 6.165], [8.981, 10.349, 5.802], [3.466, 0.321, 1.001], [6.602, 2.698, 4.575], [3.858, 5.43, 6.676], [7.345, 8.967, 2.855], [5.347, 3.115, 10.484], [7.226, 6.623, 10.268]], "Ta": [[0.041, 6.824, 5.309], [8.768, 3.589, 1.254], [3.273, 2.901, 3.461], [8.079, 6.867, 6.896]]}}, "structure_relaxed_by_dft": {"cubic_cell_side_angstrom": 10.791, "positions_angstrom": {"O": [[9.528, 5.629, 6.201], [3.402, 7.013, 8.605], [8.577, 1.638, 1.172], [4.994, 5.37, 9.985], [6.011, 0.318, 8.378], [2.213, 9.665, 9.968], [9.843, 8.073, 6.359], [3.507, 1.974, 9.29], [5.391, 8.81, 10.386], [1.018, 0.997, 0.319], [7.392, 8.078, 5.279], [6.058, 0.821, 0.727], [1.669, 9.385, 6.887], [7.156, 0.675, 3.237], [5.067, 9.186, 6.07], [4.349, 3.951, 4.554], [2.495, 3.401, 7.307], [6.697, 3.064, 1.996], [10.326, 6.985, 10.391], [1.442, 6.116, 6.222], [4.391, 9.161, 2.12], [0.75, 0.582, 8.524], [0.964, 8.04, 4.067], [3.562, 3.575, 1.767], [7.817, 5.268, 8.089], [2.886, 0.818, 6.937], [1.42, 3.062, 3.884], [6.074, 6.718, 6.815], [0.303, 0.834, 5.985], [3.553, 7.098, 0.592], [2.21, 5.272, 10.147], [9.738, 9.802, 3.487], [8.073, 4.145, 10.347], [0.175, 8.338, 1.635], [10.362, 9.675, 10.142], [8.296, 5.366, 1.986], [7.434, 5.143, 4.478], [8.095, 7.982, 8.306], [7.433, 1.387, 6.348], [1.494, 10.305, 2.85], [10.566, 3.718, 0.959], [9.799, 3.406, 8.352], [10.119, 5.902, 3.727], [3.825, 1.184, 3.453], [4.827, 7.103, 4.525], [7.133, 2.715, 8.58], [6.056, 7.247, 1.554], [5.02, 2.412, 7.077], [9.135, 3.43, 3.353], [8.444, 8.585, 0.718]], "Si": [[5.758, 7.825, 5.618], [1.343, 0.156, 7.016], [0.936, 10.629, 9.995], [0.369, 9.184, 3.036], [3.471, 2.166, 7.686], [4.825, 8.129, 0.962], [9.978, 8.373, 0.318], [3.575, 6.148, 9.979], [8.734, 5.024, 3.571], [8.322, 3.855, 8.712], [7.026, 1.438, 1.84], [6.418, 1.61, 7.566]], "Sr": [[5.48, 5.437, 2.872], [7.442, 10.201, 9.972], [4.129, 9.449, 8.309], [1.044, 7.612, 8.512], [0.01, 1.421, 2.622], [1.034, 5.935, 1.356], [1.173, 3.088, 9.698], [3.334, 9.564, 4.375], [0.274, 3.39, 6.137], [8.954, 10.344, 5.748], [3.445, 0.24, 1.023], [6.56, 2.696, 4.612], [3.861, 5.431, 6.63], [7.297, 8.978, 2.833], [5.255, 3.101, 10.535], [7.251, 6.625, 10.285]], "Ta": [[0.031, 6.844, 5.331], [8.77, 3.607, 1.254], [3.228, 2.919, 3.466], [8.072, 6.844, 6.886]]}}, "run_times": ["a learned potential's quench at 7 K/ps in LAMMPS, 4 melts to a run, 4 runs (399 to 403 atoms): 3,235 to 4,388 s each on 4 vCPUs (AMD EPYC).", "a learned potential's quench of 6 small cells in LAMMPS (82 atoms): 163 s on 4 vCPUs (AMD EPYC).", "r²SCAN relaxation, 6 runs (82 atoms): 49 to 157 s each on 16 vCPUs (AMD EPYC, Intel Xeon).", "r²SCAN single point, 6 runs (82 atoms): 6 to 30 s each on 16 vCPUs (AMD EPYC, Intel Xeon).", "HSE06 single point, 6 runs (82 atoms): 15 to 59 s each on 16 vCPUs (AMD EPYC, Intel Xeon)."]}